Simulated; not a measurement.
{"title": "Ordered monolayers of R–PO(OH)₂ (R = dodecyl) on bare Co(0001)", "method": "Plane-wave PAW DFT in VASP 6.6.1, at 0 K with no vibrations. rev-vdW-DF2 relaxed the structures, and r²SCAN+rVV10, optB88-vdW and BEEF-vdW are single points on those. The three vdW-DFs use VASP's recommended PAW datasets at 500 eV, and r²SCAN+rVV10 harder ones at 600 eV. The single points have real-space projectors, a dipole correction and on a metal a finer mesh of k-points than the relaxations. Smearing is Gaussian, of 0.15 eV on a metal and otherwise 0.03, and energies are extrapolated to none. At each density, rigid molecules with extended chains were packed from random starts, the learned potential PET-MAD-S with D3 relaxed and varied the best of those, and DFT relaxed the lowest few. The free molecule is the lowest of up to four conformers, with its chain extended. A second search on the potential began from the lowest arrangements of the heads and their protons that it had found with ethyl tails. The face is a ferromagnet, with collinear spins.", "known_errors": "This kind of calculation missed our marks against measured monolayers, each of which was compared at its measured density, or else at the one with the lowest energy per molecule. For 33 layers the change of work function was off by 0.5 to 0.6 eV (69 to 87%, by the functional), mostly too negative, which is about as poor as guessing one value. Only 8 of those were measured from a clean face, and there rev-vdW-DF2 was off by 0.4 eV (56%). The tilts of 22 were off by 23° (109%), mostly too large. The thicknesses of 13 were off by 18%, and the densities of 18 by 19%, both mostly too small. The energies are unchecked. A second, harder search of 55 random layers found a packing over 0.1 eV lower for 3 of them, by up to 0.3 eV (16%). It moved their changes of work function, which depend strongly on the packing, by about 0.14 eV (12%) on average, and by up to 1.6 eV. Finer k-points moved 16 layers' energies by at most 0.02 eV (0.3% on average). The layer is a perfect crystal with at most three molecules in its cell, on a flat face. So small a cell can space the heads unevenly, which overstates a layer's crowding. A real layer has disordered chains, domains and pinholes, and may rebuild the face, as thiolates do on Cu, Ag and Au by binding adatoms. The search started from the stated form of the head, with acidic protons free to move, so another form may be lower. No barrier to forming the layer, or to its falling apart, was calculated. The energies leave out the entropy that a gas loses on binding, and any solvent, so they don't by themselves say which density forms. ", "face": {"name": "bare Co(0001)", "made": "The slab was cut from the bulk crystal, with 4 atomic layers. The lowest 2 are held at the bulk's places. It keeps the lattice constants of r²SCAN+rVV10, and was relaxed again in each layer's own cell."}, "molecule": {"formula": "C₁₂H₂₇O₃P", "smiles": "OP(=O)(O)CCCCCCCCCCCC", "R": "dodecyl"}, "equation": "R–PO(OH)₂ → RPO₃H* + ½ H₂", "notation": "* marks what is on the face, and a negative energy is downhill from the clean face and the gas. A tilt is from the face's normal, and the thickness runs from the clean face's highest atom to each molecule's highest, both other than H, and is averaged over the cell's molecules. The change of work function is that of the vacuum level over the face, against that under the slab. The change of moment is the whole cell's spin less the clean slab's, and is uncertain by about 0.2 μB, a third of a thiolate's.", "layers": [{"molecules_per_nm²": 4.76, "area_per_molecule_Å²": 21.0, "molecules_in_the_cell": 1, "k_points": "8×10, and 6×7 in r²SCAN+rVV10", "energy_of_the_equation_per_molecule_eV": {"rev-vdW-DF2": -2.64, "r²SCAN+rVV10": -2.77, "optB88-vdW": -3.13, "BEEF-vdW": -2.06}, "energy_per_area_in_rev-vdW-DF2_eV_per_nm²": -12.6, "change_of_work_function_eV": {"rev-vdW-DF2": -1.71, "r²SCAN+rVV10": -1.75, "optB88-vdW": -1.66, "BEEF-vdW": -1.52}, "change_of_moment_per_molecule_μB": {"rev-vdW-DF2": 0.0, "r²SCAN+rVV10": 0.3, "optB88-vdW": 0.0, "BEEF-vdW": 0.0}, "work_function_of_the_clean_slab_eV": {"rev-vdW-DF2": 5.23, "r²SCAN+rVV10": 5.12, "optB88-vdW": 5.24, "BEEF-vdW": 5.14}, "tilt_of_each_tail_degrees": [20], "thickness_Å": 17.4, "gauche_bonds_within_the_cell's_tails": 0, "each_molecule's_bonds_to_the_face_Å": ["O–Co 2.05, O–Co 2.09, O–Co 2.30"], "packings_relaxed_with_the_potential": 239, "DFT's_other_packings_above_it_eV_per_molecule": [0.13, 0.13]}, {"molecules_per_nm²": 3.81, "area_per_molecule_Å²": 26.3, "molecules_in_the_cell": 1, "k_points": "7×10, and 5×7 in r²SCAN+rVV10", "energy_of_the_equation_per_molecule_eV": {"rev-vdW-DF2": -2.54, "r²SCAN+rVV10": -2.82, "optB88-vdW": -3.07, "BEEF-vdW": -1.65}, "energy_per_area_in_rev-vdW-DF2_eV_per_nm²": -9.7, "change_of_work_function_eV": {"rev-vdW-DF2": -1.48, "r²SCAN+rVV10": -1.56, "optB88-vdW": -1.43, "BEEF-vdW": -1.33}, "change_of_moment_per_molecule_μB": {"rev-vdW-DF2": 0.1, "r²SCAN+rVV10": 0.4, "optB88-vdW": 0.1, "BEEF-vdW": 0.1}, "work_function_of_the_clean_slab_eV": {"rev-vdW-DF2": 5.22, "r²SCAN+rVV10": 5.12, "optB88-vdW": 5.23, "BEEF-vdW": 5.14}, "tilt_of_each_tail_degrees": [52], "thickness_Å": 12.7, "gauche_bonds_within_the_cell's_tails": 0, "each_molecule's_bonds_to_the_face_Å": ["O–Co 2.06, O–Co 2.10, O–Co 2.22"], "packings_relaxed_with_the_potential": 239, "DFT's_other_packings_above_it_eV_per_molecule": [0.06, 0.23]}, {"molecules_per_nm²": 3.17, "area_per_molecule_Å²": 31.5, "molecules_in_the_cell": 1, "k_points": "6×10, and 4×7 in r²SCAN+rVV10", "energy_of_the_equation_per_molecule_eV": {"rev-vdW-DF2": -2.58, "r²SCAN+rVV10": -2.71, "optB88-vdW": -3.09, "BEEF-vdW": -1.91}, "energy_per_area_in_rev-vdW-DF2_eV_per_nm²": -8.2, "change_of_work_function_eV": {"rev-vdW-DF2": -1.09, "r²SCAN+rVV10": -1.15, "optB88-vdW": -1.05, "BEEF-vdW": -0.95}, "change_of_moment_per_molecule_μB": {"rev-vdW-DF2": 0.1, "r²SCAN+rVV10": 0.4, "optB88-vdW": 0.1, "BEEF-vdW": 0.1}, "work_function_of_the_clean_slab_eV": {"rev-vdW-DF2": 5.22, "r²SCAN+rVV10": 5.11, "optB88-vdW": 5.24, "BEEF-vdW": 5.13}, "tilt_of_each_tail_degrees": [57], "thickness_Å": 11.4, "gauche_bonds_within_the_cell's_tails": 0, "each_molecule's_bonds_to_the_face_Å": ["O–Co 1.99, O–Co 2.01"], "packings_relaxed_with_the_potential": 236, "DFT's_other_packings_above_it_eV_per_molecule": [0.0, 0.15]}], "between_the_densities": {"molecules_per_nm²_with_the_lowest_energy_per_molecule": {"rev-vdW-DF2": 4.76, "r²SCAN+rVV10": 3.81, "optB88-vdW": 4.76, "BEEF-vdW": 4.76}, "one_density_is_within_0.05_eV_of_the_lowest_in_every_method": false, "energy_of_each_added_molecule_eV": {"from 3.17 to 3.81 per nm²": {"rev-vdW-DF2": -2.3, "r²SCAN+rVV10": -3.4, "optB88-vdW": -2.9, "BEEF-vdW": -0.3}, "from 3.81 to 4.76 per nm²": {"rev-vdW-DF2": -3.0, "r²SCAN+rVV10": -2.6, "optB88-vdW": -3.4, "BEEF-vdW": -3.7}}, "note": "An added molecule's energy is a small difference between two layers, which magnifies their errors several times."}, "structure_of_one_layer": {"molecules_per_nm²": 4.76, "cell_Å": [[-4.927, 0.0, 0.0], [0.0, -4.267, 0.0], [0.0, 0.0, 42.0]], "atoms_Å": ["Co -3.69 -0.71 1.00 held", "Co -2.46 -1.42 3.00 held", "Co -3.68 -0.71 5.05", "Co -2.46 -1.45 7.05", "Co -1.23 -0.71 1.00 held", "Co 0.00 -1.42 3.00 held", "Co -1.25 -0.72 5.03", "Co -0.01 -1.40 6.96", "Co -2.46 -2.84 1.00 held", "Co -1.23 -3.56 3.00 held", "Co -2.47 -2.84 5.04", "Co -1.24 -3.55 6.93", "Co 0.00 -2.84 1.00 held", "Co -3.69 -3.56 3.00 held", "Co 0.00 -2.84 5.02", "Co -3.72 -3.56 6.97", "O 5.31 -8.51 8.72", "P 6.29 -9.08 9.78", "O 7.16 -7.96 10.45", "O 7.23 -10.12 9.13", "C 5.31 -9.76 11.13", "C 6.07 -9.95 12.45", "C 5.18 -10.51 13.56", "C 5.96 -10.77 14.85", "C 5.11 -11.33 15.99", "C 5.91 -11.62 17.25", "C 5.08 -12.19 18.40", "C 5.91 -12.50 19.65", "C 5.09 -13.08 20.80", "C 5.93 -13.40 22.03", "C 5.11 -13.99 23.19", "C 5.97 -14.32 24.41", "H 7.28 -11.37 9.86", "H 4.46 -9.06 11.26", "H 4.87 -10.71 10.78", "H 6.49 -8.98 12.77", "H 6.93 -10.63 12.30", "H 4.72 -11.46 13.22", "H 4.34 -9.82 13.76", "H 6.44 -9.82 15.18", "H 6.79 -11.47 14.64", "H 4.61 -12.26 15.65", "H 4.29 -10.62 16.22", "H 6.41 -10.69 17.59", "H 6.73 -12.32 17.01", "H 4.58 -13.12 18.06", "H 4.27 -11.48 18.66", "H 6.42 -11.57 19.99", "H 6.72 -13.20 19.38", "H 4.57 -14.00 20.45", "H 4.28 -12.37 21.07", "H 6.44 -12.48 22.38", "H 6.73 -14.11 21.76", "H 4.32 -13.27 23.47", "H 4.59 -14.90 22.84", "H 5.37 -14.77 25.22", "H 6.45 -13.41 24.82", "H 6.77 -15.03 24.15"]}, "run_times": ["rev-vdW-DF2 relaxation of a molecule in VASP, with the learned potential PET-MAD-S choosing the steps, 4 runs (43 atoms): 391 to 605 s each on 32 vCPUs (AMD EPYC, Intel Xeon).", "single points of a molecule in VASP, in rev-vdW-DF2, optB88-vdW, BEEF-vdW (43 atoms): 412 s on 32 vCPUs (AMD EPYC).", "single points of a molecule in VASP, in r²SCAN+rVV10 (43 atoms): 683 s on 32 vCPUs (AMD EPYC).", "rev-vdW-DF2 relaxation of a molecule in VASP, with the learned potential PET-MAD-S choosing the steps (2 atoms): 160 s on 8 vCPUs (AMD EPYC).", "single points of a molecule in VASP, in rev-vdW-DF2, optB88-vdW, BEEF-vdW (2 atoms): 206 s on 8 vCPUs (AMD EPYC).", "single points of a molecule in VASP, in r²SCAN+rVV10 (2 atoms): 183 s on 8 vCPUs (AMD EPYC).", "search over packings with the learned potential PET-MAD-S and D3, 18 runs (28 to 66 atoms): 163 to 840 s each on 16 vCPUs (AMD EPYC, Intel Xeon).", "rev-vdW-DF2 relaxation in VASP, with the learned potential PET-MAD-S choosing the steps, 10 runs (58 to 66 atoms): 6,137 to 23,447 s each on 32 vCPUs (AMD EPYC, Intel Xeon).", "rev-vdW-DF2 relaxation in VASP, with the learned potential PET-MAD-S choosing the steps, 8 runs (16 to 24 atoms): 1,289 to 5,184 s each on 16 vCPUs (AMD EPYC).", "single points in VASP, in rev-vdW-DF2, optB88-vdW, BEEF-vdW, with spin, 8 runs (16 to 66 atoms): 2,452 to 7,159 s each on 32 vCPUs (AMD EPYC, Intel Xeon).", "single points in VASP, in r²SCAN+rVV10, with spin, 6 runs (16 to 66 atoms): 4,333 to 10,216 s each on 32 vCPUs (AMD EPYC, Intel Xeon)."]}